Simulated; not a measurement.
{"formula": "Cs3SnPS7", "space_group": "P-1", "property": "Bader charges", "method": {"name": "r²SCAN+rVV10, with Bader's analysis of the density", "program": "our DFT code", "known_error": "In our tests on over 100 crystals, our DFT code's and VASP's mean charges of an element differed by 0.01 e in the median, and by about 0.3 e at most, in perchlorates, where our DFT code's match a calculation with all the electrons."}, "notes": ["Sites are numbered by element in the order of the structure's list, and are given only where an element's atoms differ by 0.05 e or more.", "A Bader charge is not an oxidation state: in a salt it's usually smaller, and in an alloy it also counts how the atoms share the space.", "Our own script averages the atoms' charges, and gives any maximum of the density on a bond between two like atoms of a non-metal or metalloid to those atoms.", "The values leave out spin–orbit coupling.", "The remaining notes are on the crystal's structure and ground state.", "The gap in r²SCAN+rVV10 is typically 20 to 30% too narrow, by our tests."], "structure": {"cell": {"a": 7.223, "b": 9.333, "c": 11.959, "alpha": 79.04, "beta": 87.58, "gamma": 69.88}, "sites": [["Cs", "2i", 0.0527, 0.462, 0.3012], ["Cs", "2i", 0.3341, 0.8841, 0.0983], ["Cs", "2i", 0.3647, 0.8106, 0.4739], ["Sn", "2i", 0.4136, 0.5911, 0.8622], ["P", "2i", 0.2149, 0.0563, 0.7216], ["S", "2i", 0.0279, 0.9207, 0.7128], ["S", "2i", 0.072, 0.776, 0.8689], ["S", "2i", 0.1453, 0.1897, 0.565], ["S", "2i", 0.1422, 0.1664, 0.8526], ["S", "2i", 0.3146, 0.4149, 0.0229], ["S", "2i", 0.4763, 0.4825, 0.6987], ["S", "2i", 0.49, 0.8941, 0.7403]], "relaxed_in": "r²SCAN+rVV10", "starting_structure": "a guess, made by putting other elements into another crystal's structure, and relaxing or resizing it with learned potentials"}, "values": {"mean_charges_e": {"Cs": 0.83, "Sn": 1.55, "P": 1.69, "S": -0.82}, "charges_of_unlike_sites_e": {"S1": -0.41, "S2": -0.44, "S3": -0.99, "S4": -0.98, "S5": -0.91, "S6": -1.05, "S7": -0.93}, "mean_basin_volumes_Å3": {"Cs": 37.8, "Sn": 17.6, "P": 10.1, "S": 32.6}}, "ground_state": {"method": "r²SCAN+rVV10", "program": "our DFT code", "energy_above_hull_meV_per_atom": 0, "magnetic_order": "none"}, "run_times": {"this_property": ["Our DFT code, r²SCAN+rVV10 single point with Bader charges (24 atoms, 60 k-points): 37 s on 16 vCPUs (AMD EPYC)."]}}